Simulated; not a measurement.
{"series": "Wet etching by F⁻, with 2 further water molecules: Si–OSiH₃, with F or OSiH₃ on the centre", "what_changes": "the number of OSiH₃ groups on the centre", "about": "These values are gathered from the members' own records, and the series may have further members that aren't given here. A pair of members is compared in the methods that have both. The methods disagree on it if two put it in opposite orders, each by more than any stated margin, and it's otherwise too close to tell if one is within that margin. Signs are counted likewise. A percentage is null where the mean size is within the margin. Agreement between methods doesn't show that they're right.", "quantities": [{"quantity": "the free-energy barrier at 25 °C, in kJ/mol, as the largest rise from the separate reactants, their complex or an intermediate", "methods_and_checks": ["Each cluster is a free molecule, whose name gives the bond that breaks after a dash, or as atoms 1 and 2 of its SMILES, and one step's rate isn't a film's etch rate. The functionals' values are def2-TZVPD single points by PySCF 2.15.1, in SMD water unless another continuum is named, on B3LYP-D4's structures, which a learned potential proposed, and with B3LYP-D4's vibrations. Any CCSD(T) is Psi4 1.11's DLPNO, with MP2's correction to the basis limit and ωB97M-V's solvation. The separate reactants are the cluster alone, and the etchant with its waters, each at 1 mol/L but for water, which is pure. Every method's barrier is along the path whose top is the lowest found by ωB97M-V, though it may start from a minimum beside that path, and every method's highest free energy is on that same path, which needn't be the lowest by the other methods. These calculations missed their check against measurements. ωB97M-V's barriers are 13 kJ/mol (17%) off on average for molecules in water, and order 49 of 53 clearly different pairs rightly, but its differences are about as far off as the measured ones are large. Against films' etch rates it's 27 kJ/mol (30%) off for Si, Ge and their compounds, and 44 (54%) too low for metals' oxides. It orders only 24 of 35 clear pairs of films rightly, and wrongly makes nitride faster than silica in dilute HF, and Ge slower than Si in H₂O₂."], "members": [{"member": "SiF₃–OSiH₃", "note": "Associative.", "ωB97M-V": 48.9, "PBE0-D3(BJ)": 46.6, "r²SCAN-D4": 36.9, "LC-ωPBE-D3(BJ)": 43.8, "CCSD(T)": 62.2, "ωB97M-V in C-PCM": 48.6}, {"member": "Si(OSiH₃)F₂–OSiH₃", "note": "Associative.", "ωB97M-V": 64.7, "PBE0-D3(BJ)": 61.2, "r²SCAN-D4": 52.0, "LC-ωPBE-D3(BJ)": 59.7, "CCSD(T)": 76.9, "ωB97M-V in C-PCM": 62.2}], "agreement": {"margin": 4.0, "all methods": {"on_each_member's_sign": {"agree": 2, "disagree": 0}, "on_each_pair's_order": {"agree": 1, "disagree": 0}}, "PBE0-D3(BJ) against ωB97M-V": {"on_each_member's_sign": {"agree": 2, "disagree": 0}, "on_each_pair's_order": {"agree": 1, "disagree": 0}, "mean_difference": -2.9, "mean_absolute_difference_as_percent_of_the_mean_size": 5.1, "mean_absolute_difference_in_changes_between_members_as_percent_of_their_mean_size": 7.6}, "r²SCAN-D4 against ωB97M-V": {"on_each_member's_sign": {"agree": 2, "disagree": 0}, "on_each_pair's_order": {"agree": 1, "disagree": 0}, "mean_difference": -12.4, "mean_absolute_difference_as_percent_of_the_mean_size": 21.7, "mean_absolute_difference_in_changes_between_members_as_percent_of_their_mean_size": 4.4}, "LC-ωPBE-D3(BJ) against ωB97M-V": {"on_each_member's_sign": {"agree": 2, "disagree": 0}, "on_each_pair's_order": {"agree": 1, "disagree": 0}, "mean_difference": -5.05, "mean_absolute_difference_as_percent_of_the_mean_size": 8.9, "mean_absolute_difference_in_changes_between_members_as_percent_of_their_mean_size": 0.6}, "CCSD(T) against ωB97M-V": {"on_each_member's_sign": {"agree": 2, "disagree": 0}, "on_each_pair's_order": {"agree": 1, "disagree": 0}, "mean_difference": 12.8, "mean_absolute_difference_as_percent_of_the_mean_size": 22.4, "mean_absolute_difference_in_changes_between_members_as_percent_of_their_mean_size": 7.0}, "ωB97M-V in C-PCM against ωB97M-V": {"on_each_member's_sign": {"agree": 2, "disagree": 0}, "on_each_pair's_order": {"agree": 1, "disagree": 0}, "mean_difference": -1.4, "mean_absolute_difference_as_percent_of_the_mean_size": 2.5, "mean_absolute_difference_in_changes_between_members_as_percent_of_their_mean_size": 13.9}}}, {"quantity": "the path's highest free energy above the separate reactants at 25 °C, in kJ/mol", "methods_and_checks": ["Each cluster is a free molecule, whose name gives the bond that breaks after a dash, or as atoms 1 and 2 of its SMILES, and one step's rate isn't a film's etch rate. The functionals' values are def2-TZVPD single points by PySCF 2.15.1, in SMD water unless another continuum is named, on B3LYP-D4's structures, which a learned potential proposed, and with B3LYP-D4's vibrations. Any CCSD(T) is Psi4 1.11's DLPNO, with MP2's correction to the basis limit and ωB97M-V's solvation. The separate reactants are the cluster alone, and the etchant with its waters, each at 1 mol/L but for water, which is pure. Every method's barrier is along the path whose top is the lowest found by ωB97M-V, though it may start from a minimum beside that path, and every method's highest free energy is on that same path, which needn't be the lowest by the other methods. These calculations missed their check against measurements. ωB97M-V's barriers are 13 kJ/mol (17%) off on average for molecules in water, and order 49 of 53 clearly different pairs rightly, but its differences are about as far off as the measured ones are large. Against films' etch rates it's 27 kJ/mol (30%) off for Si, Ge and their compounds, and 44 (54%) too low for metals' oxides. It orders only 24 of 35 clear pairs of films rightly, and wrongly makes nitride faster than silica in dilute HF, and Ge slower than Si in H₂O₂."], "members": [{"member": "SiF₃–OSiH₃", "ωB97M-V": 24.2, "PBE0-D3(BJ)": 28.2, "r²SCAN-D4": 21.3, "LC-ωPBE-D3(BJ)": 29.5, "CCSD(T)": 27.3, "ωB97M-V in C-PCM": 28.9}, {"member": "Si(OSiH₃)F₂–OSiH₃", "ωB97M-V": 37.7, "PBE0-D3(BJ)": 44.1, "r²SCAN-D4": 31.0, "LC-ωPBE-D3(BJ)": 42.8, "CCSD(T)": 54.3, "ωB97M-V in C-PCM": 35.8}], "agreement": {"margin": 4.0, "all methods": {"on_each_member's_sign": {"agree": 2, "disagree": 0}, "on_each_pair's_order": {"agree": 1, "disagree": 0}}, "PBE0-D3(BJ) against ωB97M-V": {"on_each_member's_sign": {"agree": 2, "disagree": 0}, "on_each_pair's_order": {"agree": 1, "disagree": 0}, "mean_difference": 5.2, "mean_absolute_difference_as_percent_of_the_mean_size": 16.8, "mean_absolute_difference_in_changes_between_members_as_percent_of_their_mean_size": 17.8}, "r²SCAN-D4 against ωB97M-V": {"on_each_member's_sign": {"agree": 2, "disagree": 0}, "on_each_pair's_order": {"agree": 1, "disagree": 0}, "mean_difference": -4.8, "mean_absolute_difference_as_percent_of_the_mean_size": 15.5, "mean_absolute_difference_in_changes_between_members_as_percent_of_their_mean_size": 28.1}, "LC-ωPBE-D3(BJ) against ωB97M-V": {"on_each_member's_sign": {"agree": 2, "disagree": 0}, "on_each_pair's_order": {"agree": 1, "disagree": 0}, "mean_difference": 5.2, "mean_absolute_difference_as_percent_of_the_mean_size": 16.8, "mean_absolute_difference_in_changes_between_members_as_percent_of_their_mean_size": 1.5}, "CCSD(T) against ωB97M-V": {"on_each_member's_sign": {"agree": 2, "disagree": 0}, "on_each_pair's_order": {"agree": 1, "disagree": 0}, "mean_difference": 9.85, "mean_absolute_difference_as_percent_of_the_mean_size": 31.8, "mean_absolute_difference_in_changes_between_members_as_percent_of_their_mean_size": 100.0}, "ωB97M-V in C-PCM against ωB97M-V": {"on_each_member's_sign": {"agree": 2, "disagree": 0}, "on_each_pair's_order": {"agree": 1, "disagree": 0}, "mean_difference": 1.4, "mean_absolute_difference_as_percent_of_the_mean_size": 10.7, "mean_absolute_difference_in_changes_between_members_as_percent_of_their_mean_size": 48.9}}}]}